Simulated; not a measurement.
{"series": "added HX (5.0 per nm², or 3/2 for each (1×1) cell of the unreconstructed face (a tetragonal cell, with twice the cubic one's area)), on bare tetragonal SrTiO₃(001), TiO₂-ended", "what_changes": "the halogen X", "about": "These values are gathered from the members' own records, and the series may have further members that aren't given here. A pair of members is compared in the methods that have both. The methods disagree on it if two put it in opposite orders, each by more than any stated margin, and it's otherwise too close to tell if one is within that margin. Signs are counted likewise. A percentage is null where the mean size is within the margin. Agreement between methods doesn't show that they're right.", "quantities": [{"quantity": "the mean energy of HX(g) → HX(surface, split or whole), in eV", "methods_and_checks": ["r²SCAN+rVV10, on the lowest structures that a search on learned potentials and DFT's relaxations found. A mean or a change counts from the starting surface. RPBE, rev-vdW-DF2 and HSE06 are single points on the r²SCAN+rVV10 structures and lattice, and of those only rev-vdW-DF2 has dispersion. The cell keeps the untreated lattice, so a modified layer can be strained. Energies have no zero-point, thermal or spin–orbit terms, and none is a barrier. These values haven't been checked against measurements."], "members": [{"member": "F", "note": "Back bonds broken in the cell: 12. Added atoms that lie beneath a neighbour, other than H on N, O or a halogen: 0. Still whole: 0 of the 6 HF. Formed, and still on the surface: 2 H₂O (2 bonded to an atom of the surface).", "r²SCAN+rVV10": -2.01, "RPBE": -1.44, "rev-vdW-DF2": -1.79, "HSE06": -1.79}, {"member": "Cl", "note": "Back bonds broken in the cell: 10. Added atoms that lie beneath a neighbour, other than H on N, O or a halogen: 0. Atoms other than H, N, O, S and halogens that lie over 1.2 Å from the starting places that they best match: 2 Sr (up to 3.9 Å; 2 lifted by over 1.5 Å, and at most 3.9). Still whole: 0 of the 6 HCl.", "r²SCAN+rVV10": -1.78, "RPBE": -1.28, "rev-vdW-DF2": -1.58, "HSE06": -1.62}, {"member": "Br", "note": "Back bonds broken in the cell: 10. Added atoms that lie beneath a neighbour, other than H on N, O or a halogen: 0. Atoms other than H, N, O, S and halogens that lie over 1.2 Å from the starting places that they best match: 2 Sr (up to 3.9 Å; 2 lifted by over 1.5 Å, and at most 3.9). Still whole: 0 of the 6 HBr.", "r²SCAN+rVV10": -1.79, "RPBE": -1.24, "rev-vdW-DF2": -1.57, "HSE06": -1.61}], "agreement": {"margin": 0.03, "all methods": {"on_each_member's_sign": {"agree": 3, "disagree": 0}, "on_each_pair's_order": {"agree": 2, "disagree": 0, "too_close_to_tell": 1}}, "RPBE against r²SCAN+rVV10": {"on_each_member's_sign": {"agree": 3, "disagree": 0}, "on_each_pair's_order": {"agree": 2, "disagree": 0, "too_close_to_tell": 1}, "mean_difference": 0.54, "mean_absolute_difference_as_percent_of_the_mean_size": 29.0, "mean_absolute_difference_in_changes_between_members_as_percent_of_their_mean_size": 30.4}, "rev-vdW-DF2 against r²SCAN+rVV10": {"on_each_member's_sign": {"agree": 3, "disagree": 0}, "on_each_pair's_order": {"agree": 2, "disagree": 0, "too_close_to_tell": 1}, "mean_difference": 0.213, "mean_absolute_difference_as_percent_of_the_mean_size": 11.5, "mean_absolute_difference_in_changes_between_members_as_percent_of_their_mean_size": 8.7}, "HSE06 against r²SCAN+rVV10": {"on_each_member's_sign": {"agree": 3, "disagree": 0}, "on_each_pair's_order": {"agree": 2, "disagree": 0, "too_close_to_tell": 1}, "mean_difference": 0.187, "mean_absolute_difference_as_percent_of_the_mean_size": 10.0, "mean_absolute_difference_in_changes_between_members_as_percent_of_their_mean_size": 26.1}}}, {"quantity": "the rise of the vacuum level over the slab's inside, in eV", "methods_and_checks": ["r²SCAN+rVV10, on the lowest structures that a search on learned potentials and DFT's relaxations found. A mean or a change counts from the starting surface. RPBE, rev-vdW-DF2 and HSE06 are single points on the r²SCAN+rVV10 structures and lattice, and of those only rev-vdW-DF2 has dispersion. The cell keeps the untreated lattice, so a modified layer can be strained. Energies have no zero-point, thermal or spin–orbit terms, and none is a barrier. These values haven't been checked against measurements. A rebuilt layer's shift of levels depends on the structure that its search ended in, which all the methods share. In 76 such layers a second search moved it by a mean 22% (0.24 eV) in r²SCAN+rVV10, and by up to 2 eV, with a change of sign. It moved 78 plain overlayers' shifts by a mean 4%, and seven of those by 0.05 to 0.5 eV."], "members": [{"member": "F", "r²SCAN+rVV10": 0.38, "RPBE": 0.4, "rev-vdW-DF2": 0.31, "HSE06": 0.49}, {"member": "Cl", "r²SCAN+rVV10": 0.91, "RPBE": 0.99, "rev-vdW-DF2": 0.84, "HSE06": 0.94}, {"member": "Br", "r²SCAN+rVV10": 1.3, "RPBE": 1.34, "rev-vdW-DF2": 1.17, "HSE06": 1.34}], "agreement": {"margin": 0.03, "all methods": {"on_each_member's_sign": {"agree": 3, "disagree": 0}, "on_each_pair's_order": {"agree": 3, "disagree": 0}}, "RPBE against r²SCAN+rVV10": {"on_each_member's_sign": {"agree": 3, "disagree": 0}, "on_each_pair's_order": {"agree": 3, "disagree": 0}, "mean_difference": 0.0467, "mean_absolute_difference_as_percent_of_the_mean_size": 5.4, "mean_absolute_difference_in_changes_between_members_as_percent_of_their_mean_size": 6.5}, "rev-vdW-DF2 against r²SCAN+rVV10": {"on_each_member's_sign": {"agree": 3, "disagree": 0}, "on_each_pair's_order": {"agree": 3, "disagree": 0}, "mean_difference": -0.09, "mean_absolute_difference_as_percent_of_the_mean_size": 10.4, "mean_absolute_difference_in_changes_between_members_as_percent_of_their_mean_size": 6.5}, "HSE06 against r²SCAN+rVV10": {"on_each_member's_sign": {"agree": 3, "disagree": 0}, "on_each_pair's_order": {"agree": 3, "disagree": 0}, "mean_difference": 0.06, "mean_absolute_difference_as_percent_of_the_mean_size": 6.9, "mean_absolute_difference_in_changes_between_members_as_percent_of_their_mean_size": 8.7}}}, {"quantity": "the energy to take off SrX₂(g), in eV", "methods_and_checks": ["r²SCAN+rVV10. Each value is one local removal from the lowest structure that a search found, with ligands from within 5 Å. What stays behind was only relaxed, so a value is an upper bound, and can jump by several eV between members with the atom that was within reach and how well its hole heals. All the methods share those structures, so their agreement doesn't make such a jump a trend in etching. None has been checked against a measurement. RPBE, rev-vdW-DF2 and HSE06 are single points on the r²SCAN+rVV10 structures and lattice, and of those only rev-vdW-DF2 has dispersion. The cell keeps the untreated lattice, so a modified layer can be strained. Energies have no zero-point, thermal or spin–orbit terms, and none is a barrier."], "members": [{"member": "F", "note": "Bonds cut: 7 Sr–O, 1 Sr–F and 3 Ti–F. It had 1 of its 2 ligands, and took 1 from other atoms.", "r²SCAN+rVV10": 5.8, "RPBE": 3.26, "rev-vdW-DF2": 5.09, "HSE06": 4.71}, {"member": "Cl", "note": "Bonds cut: 3 Sr–O, 2 Sr–Cl and 2 Ti–Cl. It had 2 of its 2 ligands already.", "r²SCAN+rVV10": 4.41, "RPBE": 2.36, "rev-vdW-DF2": 3.98, "HSE06": 3.42}, {"member": "Br", "note": "Bonds cut: 3 Sr–O and 4 Sr–Br. It had 2 of its 2 ligands already.", "r²SCAN+rVV10": 4.83, "RPBE": 2.41, "rev-vdW-DF2": 4.36, "HSE06": 3.65}], "agreement": {"margin": 0.03, "all methods": {"on_each_member's_sign": {"agree": 3, "disagree": 0}, "on_each_pair's_order": {"agree": 3, "disagree": 0}}, "RPBE against r²SCAN+rVV10": {"on_each_member's_sign": {"agree": 3, "disagree": 0}, "on_each_pair's_order": {"agree": 3, "disagree": 0}, "mean_difference": -2.34, "mean_absolute_difference_as_percent_of_the_mean_size": 46.6, "mean_absolute_difference_in_changes_between_members_as_percent_of_their_mean_size": 35.3}, "rev-vdW-DF2 against r²SCAN+rVV10": {"on_each_member's_sign": {"agree": 3, "disagree": 0}, "on_each_pair's_order": {"agree": 3, "disagree": 0}, "mean_difference": -0.537, "mean_absolute_difference_as_percent_of_the_mean_size": 10.7, "mean_absolute_difference_in_changes_between_members_as_percent_of_their_mean_size": 20.1}, "HSE06 against r²SCAN+rVV10": {"on_each_member's_sign": {"agree": 3, "disagree": 0}, "on_each_pair's_order": {"agree": 3, "disagree": 0}, "mean_difference": -1.09, "mean_absolute_difference_as_percent_of_the_mean_size": 21.7, "mean_absolute_difference_in_changes_between_members_as_percent_of_their_mean_size": 13.7}}}, {"quantity": "the energy to take off TiX₄(g), in eV", "methods_and_checks": ["r²SCAN+rVV10. Each value is one local removal from the lowest structure that a search found, with ligands from within 5 Å. What stays behind was only relaxed, so a value is an upper bound, and can jump by several eV between members with the atom that was within reach and how well its hole heals. All the methods share those structures, so their agreement doesn't make such a jump a trend in etching. None has been checked against a measurement. RPBE, rev-vdW-DF2 and HSE06 are single points on the r²SCAN+rVV10 structures and lattice, and of those only rev-vdW-DF2 has dispersion. The cell keeps the untreated lattice, so a modified layer can be strained. Energies have no zero-point, thermal or spin–orbit terms, and none is a barrier."], "members": [{"member": "F", "note": "Bonds cut: 4 Ti–F, 4 Ti–O and 4 Sr–F. It had 2 of its 4 ligands, and took 2 from other atoms.", "r²SCAN+rVV10": 6.14, "RPBE": 3.39, "rev-vdW-DF2": 5.28, "HSE06": 5.0}, {"member": "Cl", "note": "Bonds cut: 5 Ti–O, 5 Sr–Cl and 3 Ti–Cl. It had 1 of its 4 ligands, and took 3 from other atoms. With the rest in its lowest known form it would be 6.02 eV in r²SCAN+rVV10.", "r²SCAN+rVV10": 7.11, "RPBE": 3.5, "rev-vdW-DF2": 6.15, "HSE06": 5.48}, {"member": "Br", "note": "Bonds cut: 5 Ti–O, 3 Ti–Br and 5 Sr–Br. It had none of its 4 ligands, and took 4 from other atoms. With the rest in its lowest known form it would be 5.82 eV in r²SCAN+rVV10.", "r²SCAN+rVV10": 6.77, "RPBE": 2.95, "rev-vdW-DF2": 5.78, "HSE06": 5.04}], "agreement": {"margin": 0.03, "all methods": {"on_each_member's_sign": {"agree": 3, "disagree": 0}, "on_each_pair's_order": {"agree": 2, "disagree": 1}}, "RPBE against r²SCAN+rVV10": {"on_each_member's_sign": {"agree": 3, "disagree": 0}, "on_each_pair's_order": {"agree": 2, "disagree": 1}, "mean_difference": -3.39, "mean_absolute_difference_as_percent_of_the_mean_size": 50.8, "mean_absolute_difference_in_changes_between_members_as_percent_of_their_mean_size": 110.3}, "rev-vdW-DF2 against r²SCAN+rVV10": {"on_each_member's_sign": {"agree": 3, "disagree": 0}, "on_each_pair's_order": {"agree": 3, "disagree": 0}, "mean_difference": -0.937, "mean_absolute_difference_as_percent_of_the_mean_size": 14.0, "mean_absolute_difference_in_changes_between_members_as_percent_of_their_mean_size": 13.4}, "HSE06 against r²SCAN+rVV10": {"on_each_member's_sign": {"agree": 3, "disagree": 0}, "on_each_pair's_order": {"agree": 3, "disagree": 0}, "mean_difference": -1.5, "mean_absolute_difference_as_percent_of_the_mean_size": 22.5, "mean_absolute_difference_in_changes_between_members_as_percent_of_their_mean_size": 60.8}}}, {"quantity": "the energy to take off H₂O(g), in eV", "methods_and_checks": ["r²SCAN+rVV10. Each value is one local removal from the lowest structure that a search found, with ligands from within 5 Å. What stays behind was only relaxed, so a value is an upper bound, and can jump by several eV between members with the atom that was within reach and how well its hole heals. All the methods share those structures, so their agreement doesn't make such a jump a trend in etching. None has been checked against a measurement. RPBE, rev-vdW-DF2 and HSE06 are single points on the r²SCAN+rVV10 structures and lattice, and of those only rev-vdW-DF2 has dispersion. The cell keeps the untreated lattice, so a modified layer can be strained. Energies have no zero-point, thermal or spin–orbit terms, and none is a barrier."], "members": [{"member": "F", "note": "Bonds cut: 1 Ti–O. It had 2 of its 2 ligands already.", "r²SCAN+rVV10": 1.42, "RPBE": 0.67, "rev-vdW-DF2": 1.23, "HSE06": 1.13}, {"member": "Cl", "note": "Bonds cut: 1 Sr–O, 2 Ti–O and 1 O–H. It had 1 of its 2 ligands, and took 1 from other atoms. With the rest in its lowest known form it would be 1.63 eV in r²SCAN+rVV10.", "r²SCAN+rVV10": 1.73, "RPBE": 0.9, "rev-vdW-DF2": 1.49, "HSE06": 1.37}, {"member": "Br", "note": "Bonds cut: 1 Sr–O, 2 Ti–O and 1 O–H. It had 1 of its 2 ligands, and took 1 from other atoms. With the rest in its lowest known form it would be 1.39 eV in r²SCAN+rVV10.", "r²SCAN+rVV10": 1.62, "RPBE": 0.77, "rev-vdW-DF2": 1.38, "HSE06": 1.25}], "agreement": {"margin": 0.03, "all methods": {"on_each_member's_sign": {"agree": 3, "disagree": 0}, "on_each_pair's_order": {"agree": 3, "disagree": 0}}, "RPBE against r²SCAN+rVV10": {"on_each_member's_sign": {"agree": 3, "disagree": 0}, "on_each_pair's_order": {"agree": 3, "disagree": 0}, "mean_difference": -0.81, "mean_absolute_difference_as_percent_of_the_mean_size": 50.9, "mean_absolute_difference_in_changes_between_members_as_percent_of_their_mean_size": 32.3}, "rev-vdW-DF2 against r²SCAN+rVV10": {"on_each_member's_sign": {"agree": 3, "disagree": 0}, "on_each_pair's_order": {"agree": 3, "disagree": 0}, "mean_difference": -0.223, "mean_absolute_difference_as_percent_of_the_mean_size": 14.0, "mean_absolute_difference_in_changes_between_members_as_percent_of_their_mean_size": 16.1}, "HSE06 against r²SCAN+rVV10": {"on_each_member's_sign": {"agree": 3, "disagree": 0}, "on_each_pair's_order": {"agree": 3, "disagree": 0}, "mean_difference": -0.34, "mean_absolute_difference_as_percent_of_the_mean_size": 21.4, "mean_absolute_difference_in_changes_between_members_as_percent_of_their_mean_size": 25.8}}}]}